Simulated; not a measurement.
{"series": "The 180° wall on (100), with the tetragonal pattern reversed and the polar layers in register, moving so that the threefold oxygens pass through the cations' plane, into the next tetrahedron along c, with Gd in place of a cation, with a charge of −1, at (0, 0, 0) of the non-polar parent's cell, in a supercell of 192 sites", "what_changes": "the crystal", "about": "These values are gathered from the members' own records, and the series may have further members that aren't given here. A pair of members is compared in the methods that have both. The methods disagree on it if two put it in opposite orders, each by more than any stated margin, and it's otherwise too close to tell if one is within that margin. Signs are counted likewise. A percentage is null where the mean size is within the margin. Agreement between methods doesn't show that they're right.", "quantities": [{"quantity": "the defect's binding energy to the wall, in eV", "methods_and_checks": ["Plane-wave PAW DFT at 0 K in the DFT code. The structures are r²SCAN+rVV10's, and the other methods are single points on those, scaled to their own lattices. No measured binding energy was found. In cells of 1.5 to 2.25 times the area, those of 54 cases in wurtzites changed on average by 7% of their mean size (one more took another form), three in PbTiO₃ by 27% and nine in HfO₂ by 23%."], "members": [{"member": "HfO₂", "r²SCAN+rVV10": 0.222, "r²SCAN": 0.22, "PBEsol": 0.191, "LDA": 0.199, "HSE06": 0.216}, {"member": "Hf₀.₅Zr₀.₅O₂ (ordered, in planes that alternate along c)", "r²SCAN+rVV10": 0.181, "r²SCAN": 0.177, "PBEsol": 0.157, "LDA": 0.168, "HSE06": 0.179}, {"member": "ZrO₂", "r²SCAN+rVV10": 0.166, "r²SCAN": 0.163, "PBEsol": 0.147, "LDA": 0.157, "HSE06": 0.17}], "agreement": {"margin": 0.02, "all methods": {"on_each_member's_sign": {"agree": 3, "disagree": 0}, "on_each_pair's_order": {"agree": 2, "disagree": 0, "too_close_to_tell": 1}}, "r²SCAN against r²SCAN+rVV10": {"on_each_member's_sign": {"agree": 3, "disagree": 0}, "on_each_pair's_order": {"agree": 2, "disagree": 0, "too_close_to_tell": 1}, "mean_difference": -0.003, "mean_absolute_difference_as_percent_of_the_mean_size": 1.6, "mean_absolute_difference_in_changes_between_members_as_percent_of_their_mean_size": 3.6}, "PBEsol against r²SCAN+rVV10": {"on_each_member's_sign": {"agree": 3, "disagree": 0}, "on_each_pair's_order": {"agree": 2, "disagree": 0, "too_close_to_tell": 1}, "mean_difference": -0.0247, "mean_absolute_difference_as_percent_of_the_mean_size": 13.0, "mean_absolute_difference_in_changes_between_members_as_percent_of_their_mean_size": 21.4}, "LDA against r²SCAN+rVV10": {"on_each_member's_sign": {"agree": 3, "disagree": 0}, "on_each_pair's_order": {"agree": 2, "disagree": 0, "too_close_to_tell": 1}, "mean_difference": -0.015, "mean_absolute_difference_as_percent_of_the_mean_size": 7.9, "mean_absolute_difference_in_changes_between_members_as_percent_of_their_mean_size": 25.0}, "HSE06 against r²SCAN+rVV10": {"on_each_member's_sign": {"agree": 3, "disagree": 0}, "on_each_pair's_order": {"agree": 2, "disagree": 0, "too_close_to_tell": 1}, "mean_difference": -0.00133, "mean_absolute_difference_as_percent_of_the_mean_size": 2.1, "mean_absolute_difference_in_changes_between_members_as_percent_of_their_mean_size": 17.9}}}, {"quantity": "the barrier of the step through the defect, as the mean of its two directions, less the clean wall's, in eV", "methods_and_checks": ["Plane-wave PAW DFT at 0 K in the DFT code. The structures are r²SCAN+rVV10's, and the other methods are single points on those, scaled to their own lattices. These barriers are for a periodic cell, and none has been checked against a measurement. In AlN eight defects' effects on one changed by 100% of their mean size, on average, in a cell of twice the area."], "members": [{"member": "HfO₂", "r²SCAN+rVV10": 0.038, "r²SCAN": 0.055, "PBEsol": 0.027, "LDA": 0.002, "HSE06": 0.056}, {"member": "Hf₀.₅Zr₀.₅O₂ (ordered, in planes that alternate along c)", "r²SCAN+rVV10": -0.009, "r²SCAN": 0.005, "PBEsol": -0.015, "LDA": -0.042, "HSE06": 0.02}, {"member": "ZrO₂", "r²SCAN+rVV10": 0.025, "r²SCAN": 0.039, "PBEsol": 0.015, "LDA": -0.005, "HSE06": 0.044}], "agreement": {"margin": 0.02, "all methods": {"on_each_member's_sign": {"agree": 0, "disagree": 0, "too_close_to_tell": 3}, "on_each_pair's_order": {"agree": 2, "disagree": 0, "too_close_to_tell": 1}}, "r²SCAN against r²SCAN+rVV10": {"on_each_member's_sign": {"agree": 2, "disagree": 0, "too_close_to_tell": 1}, "on_each_pair's_order": {"agree": 2, "disagree": 0, "too_close_to_tell": 1}, "mean_difference": 0.015, "mean_absolute_difference_as_percent_of_the_mean_size": 62.5, "mean_absolute_difference_in_changes_between_members_as_percent_of_their_mean_size": 6.4}, "PBEsol against r²SCAN+rVV10": {"on_each_member's_sign": {"agree": 1, "disagree": 0, "too_close_to_tell": 2}, "on_each_pair's_order": {"agree": 2, "disagree": 0, "too_close_to_tell": 1}, "mean_difference": -0.009, "mean_absolute_difference_as_percent_of_the_mean_size": 37.5, "mean_absolute_difference_in_changes_between_members_as_percent_of_their_mean_size": 10.6}, "LDA against r²SCAN+rVV10": {"on_each_member's_sign": {"agree": 0, "disagree": 0, "too_close_to_tell": 3}, "on_each_pair's_order": {"agree": 2, "disagree": 0, "too_close_to_tell": 1}, "mean_difference": -0.033, "mean_absolute_difference_as_percent_of_the_mean_size": 137.5, "mean_absolute_difference_in_changes_between_members_as_percent_of_their_mean_size": 12.8}, "HSE06 against r²SCAN+rVV10": {"on_each_member's_sign": {"agree": 2, "disagree": 0, "too_close_to_tell": 1}, "on_each_pair's_order": {"agree": 2, "disagree": 0, "too_close_to_tell": 1}, "mean_difference": 0.022, "mean_absolute_difference_as_percent_of_the_mean_size": 91.7, "mean_absolute_difference_in_changes_between_members_as_percent_of_their_mean_size": 23.4}}}, {"quantity": "the highest climb to pass the defect, in the harder direction, less the clean wall's barrier, in eV", "methods_and_checks": ["Plane-wave PAW DFT at 0 K in the DFT code. The structures are r²SCAN+rVV10's, and the other methods are single points on those, scaled to their own lattices. These barriers are for a periodic cell, and none has been checked against a measurement. In AlN eight defects' effects on one changed by 100% of their mean size, on average, in a cell of twice the area."], "members": [{"member": "HfO₂", "r²SCAN+rVV10": 0.262, "r²SCAN": 0.258, "PBEsol": 0.23, "LDA": 0.239, "HSE06": 0.253}, {"member": "Hf₀.₅Zr₀.₅O₂ (ordered, in planes that alternate along c)", "r²SCAN+rVV10": 0.224, "r²SCAN": 0.22, "PBEsol": 0.192, "LDA": 0.201, "HSE06": 0.224}, {"member": "ZrO₂", "r²SCAN+rVV10": 0.201, "r²SCAN": 0.198, "PBEsol": 0.182, "LDA": 0.191, "HSE06": 0.207}], "agreement": {"margin": 0.02, "all methods": {"on_each_member's_sign": {"agree": 3, "disagree": 0}, "on_each_pair's_order": {"agree": 2, "disagree": 0, "too_close_to_tell": 1}}, "r²SCAN against r²SCAN+rVV10": {"on_each_member's_sign": {"agree": 3, "disagree": 0}, "on_each_pair's_order": {"agree": 3, "disagree": 0}, "mean_difference": -0.00367, "mean_absolute_difference_as_percent_of_the_mean_size": 1.6, "mean_absolute_difference_in_changes_between_members_as_percent_of_their_mean_size": 1.6}, "PBEsol against r²SCAN+rVV10": {"on_each_member's_sign": {"agree": 3, "disagree": 0}, "on_each_pair's_order": {"agree": 2, "disagree": 0, "too_close_to_tell": 1}, "mean_difference": -0.0277, "mean_absolute_difference_as_percent_of_the_mean_size": 12.1, "mean_absolute_difference_in_changes_between_members_as_percent_of_their_mean_size": 21.3}, "LDA against r²SCAN+rVV10": {"on_each_member's_sign": {"agree": 3, "disagree": 0}, "on_each_pair's_order": {"agree": 2, "disagree": 0, "too_close_to_tell": 1}, "mean_difference": -0.0187, "mean_absolute_difference_as_percent_of_the_mean_size": 8.2, "mean_absolute_difference_in_changes_between_members_as_percent_of_their_mean_size": 21.3}, "HSE06 against r²SCAN+rVV10": {"on_each_member's_sign": {"agree": 3, "disagree": 0}, "on_each_pair's_order": {"agree": 2, "disagree": 0, "too_close_to_tell": 1}, "mean_difference": -0.001, "mean_absolute_difference_as_percent_of_the_mean_size": 2.2, "mean_absolute_difference_in_changes_between_members_as_percent_of_their_mean_size": 24.6}}}]}